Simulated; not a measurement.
{"formula": "Cd2GeP4", "space_group": "Pnma", "property": "Seebeck coefficient against doping and temperature", "of": {"carriers": "electrons"}, "method": {"name": "Boltzmann equation at a constant relaxation time, on HSE06's bands with spin–orbit coupling, as our own script fitted them to its levels and r²SCAN's", "program": "The DFT code and BoltzTraP2 26.3.1", "known_error": "In our tests on 16 doped crystals with gaps under 1 eV in r²SCAN, it missed 66 measured coefficients by 20 μV/K in the median, and nine in ten by under 70. Our checks add no k-points between the lines that a note describes, so a value can occasionally be off by several times what they show, above all where many bands cross near an edge, as in a supercell."}, "notes": ["Each mass is that of one parabolic band with as many electrons and the same conductivity or Seebeck coefficient.", "The values without an axis are for grains of all orientations side by side.", "While one sign of carrier conducts, the coefficient depends on how the relaxation time changes with energy, and not on its length. The second set of values has scattering in proportion to the density of states, which in doped crystals missed measurements by more, nearly always falling short, and sometimes had the wrong sign.", "The highest power factor is sought among the dopings of 10¹⁷ to 10²¹ per cm³ that give the coefficient the carriers' own sign, and leave the Fermi level within 0.5 eV of the gap.", "Doping only moves the Fermi level in the static crystal's bands, which is crude at 10²¹ per cm³. Phonon drag and polarons are left out, and whether the crystal can be so doped or so heated isn't calculated."], "structure": {"cell": {"a": 7.056, "b": 7.043, "c": 12.35}, "sites": [["Cd", "8d", 0.0914, 0.0185, 0.1331], ["Ge", "4c", 0.418, 0.25, 0.9206], ["P", "4c", 0.0959, 0.25, 0.4168], ["P", "4c", 0.0992, 0.25, 0.9621], ["P", "8d", 0.0433, 0.5151, 0.6708]], "relaxed_in": "r²SCAN", "starting_structure": "a guess, made by putting other elements into another crystal's structure, and relaxing or resizing it with learned potentials"}, "values": {"net_doping_per_cm3": [1e+18, 1e+19, 1e+20, 1e+21], "seebeck_coefficient_microvolt_per_K": {"300 K": [-519, -324, -142, -25], "600 K": [-602, -404, -211, -54], "900 K": [-645, -450, -254, -84]}, "seebeck_coefficient_with_scattering_by_density_of_states_microvolt_per_K": {"300 K": [-438, -250, -106, -11], "600 K": [-548, -352, -167, -19], "900 K": [-595, -401, -208, -35]}, "seebeck_coefficient_by_axis_microvolt_per_K": {"a": {"300 K": [-504, -310, -130, -11], "600 K": [-581, -383, -189, -37], "900 K": [-618, -426, -230, -69]}, "b": {"300 K": [-524, -329, -146, -29], "600 K": [-609, -411, -218, -58], "900 K": [-654, -456, -261, -85]}, "c": {"300 K": [-529, -333, -150, -25], "600 K": [-611, -414, -220, -55], "900 K": [-653, -458, -263, -92]}}, "conductivity_over_relaxation_time_1e18_per_ohm_m_s": {"300 K": [0.071, 0.7, 6.7, 46], "600 K": [0.063, 0.63, 6.0, 43], "900 K": [0.055, 0.55, 5.3, 39]}, "conductivity_over_relaxation_time_by_axis_1e18_per_ohm_m_s": {"a": {"300 K": [0.065, 0.64, 5.7, 24], "600 K": [0.051, 0.5, 4.6, 23], "900 K": [0.04, 0.4, 3.7, 22]}, "b": {"300 K": [0.11, 1.1, 10, 82], "600 K": [0.099, 0.99, 9.7, 76], "900 K": [0.09, 0.9, 8.8, 69]}, "c": {"300 K": [0.04, 0.4, 4.0, 32], "600 K": [0.039, 0.39, 3.8, 30], "900 K": [0.036, 0.35, 3.5, 27]}}, "undoped_seebeck_coefficient_microvolt_per_K": {"600 K": -251, "900 K": -133}, "undoped_seebeck_coefficient_with_scattering_by_density_of_states_microvolt_per_K": {"600 K": null, "900 K": -18}, "undoped_seebeck_coefficient_by_axis_microvolt_per_K": {"a": {"600 K": 203, "900 K": 268}, "b": {"600 K": -897, "900 K": -609}, "c": {"600 K": null, "900 K": -34}}, "undoped_conductivity_over_relaxation_time_1e18_per_ohm_m_s": {"600 K": 3.8e-05, "900 K": 0.0042}, "undoped_conductivity_over_relaxation_time_by_axis_1e18_per_ohm_m_s": {"a": {"600 K": 4.3e-05, "900 K": 0.0048}, "b": {"600 K": 4.2e-05, "900 K": 0.0047}, "c": {"600 K": 2.9e-05, "900 K": 0.003}}, "undoped_carriers_of_each_sign_per_cm3": {"600 K": 360000000000000.0, "900 K": 4.3e+16}, "fermi_level_above_the_conduction_band_bottom_eV": {"300 K": [-0.08, -0.02, 0.06, 0.28], "600 K": [-0.23, -0.11, 0.02, 0.27], "900 K": [-0.4, -0.22, -0.03, 0.25]}, "conductivity_mass_in_electron_masses": {"300 K": [0.4, 0.4, 0.42, 0.62], "600 K": [0.45, 0.45, 0.47, 0.65], "900 K": [0.51, 0.51, 0.53, 0.71]}, "seebeck_mass_in_electron_masses": {"300 K": [1.2, 1.2, 1.2, 0.84], "600 K": [1.2, 1.2, 1.1, 0.91], "900 K": [1.1, 1.1, 1.1, 0.98]}, "highest_power_factor_over_relaxation_time_1e10_W_per_m_K2_s": {"300 K": 14, "600 K": 29, "900 K": 41}, "doping_at_that_power_factor_per_cm3": {"300 K": 9e+19, "600 K": 2e+20, "900 K": 3e+20}, "seebeck_coefficient_at_that_power_factor_microvolt_per_K": {"300 K": -154, "600 K": -165, "900 K": -170}, "gap_of_these_bands_eV": 1.26}, "ground_state": {"method": "r²SCAN", "program": "dft", "energy_above_hull_meV_per_atom": 31, "magnetic_order": "none"}, "notes_on_the_results": {"notes": ["The bands are r²SCAN's, corrected by a fit to HSE06's own levels at 35 k-points. Near the edges the fit misses a point that is left out of it by about 4 meV, on average.", "The bands have a gap of 1.26 eV, against a gap of 0.86 eV in r²SCAN with spin–orbit coupling.", "The sums count the calculated bands' states within 1.2 eV of the band edges, with BoltzTraP2's limit on the Fermi function's argument (fd._FD_XMAX) set to 60. For the second set, our script finds the mean squared velocity at each energy in bins of 0.005 meV, on up to eight randomly shifted k-meshes.", "BoltzTraP2 interpolated the bands from 983 k-points that symmetry leaves distinct, and misses further points near the edges by about 2 meV. The crystal's lattice planes lie up to 12.4 Å apart, so each k-point near a band edge was put on a line of 16 across the zone, at right angles to those planes. As a check, the sums were repeated with lines of half as many, and with a Fourier series that is smoother from one line to the next, each time with other random shifts. That changes the given tables of Seebeck coefficients and conductivities by 5% or less, with a coefficient's size taken as at least 86 μV/K and at most 500. Any that it changes by over 5%, or doesn't give, is null, as is an axis's coefficient wherever its conductivity is. So is any mass or power factor that rests on one, or itself changes by over 10%, or whose best doping isn't settled.", "The undoped values hang on the gap, and the coefficient above all on the assumption that electrons and holes have the same relaxation time. At 600 and 900 K they hold only for a perfect crystal, since a real one's defects can outnumber so few carriers. At 300 K so few carriers cross the gap that they aren't given.", "The remaining notes are on the crystal's structure and ground state.", "At its size, the gap in r²SCAN is typically 20 to 40% too narrow, by our tests, and can be under half the real one."]}, "run_times": {"this_property": ["r²SCAN+SOC single point with band energies, 11 runs (28 atoms, 36 k-points): from 41 s (bands at 5 k-points) to 2.0 min (bands at 50 k-points) on 16 vCPUs, summing to 16 min.", "Gaussian-process model of a hybrid's correction to the bands, 3 runs: 2 s each on 4 vCPUs (AMD EPYC), summing to 6 s.", "HSE06+SOC single point with band energies, 5 runs (28 atoms, 8 k-points, bands at 6 k-points, light settings): 2.8 to 3.1 min each on 32 vCPUs (Intel Xeon), summing to 15 min.", "r²SCAN+SOC single point with band energies, 13 runs (28 atoms, 36 k-points): from 1.8 min (bands at 51 k-points) to 4.6 min (bands at 52 k-points) on 16 vCPUs (Intel Xeon), summing to 45 min.", "BoltzTraP2, band interpolation and Boltzmann transport, 3 runs (28 atoms, 14 bands): from 24 s to 33 s (both of those: 983 irreducible k-points) on 4 vCPUs (AMD EPYC), summing to 84 s.", "Together these used 24 vCPU-hours."]}}